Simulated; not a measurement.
{"formula": "Ba8CaB6N12", "space_group": "Pm-3m", "property": "Bader charges", "method": {"name": "r²SCAN, with Bader's analysis of the density", "program": "our DFT code", "known_error": "In our tests on over 100 crystals, our DFT code's and VASP's mean charges of an element differed by 0.01 e in the median, and by about 0.3 e at most, in perchlorates, where our DFT code's match a calculation with all the electrons."}, "notes": ["A Bader charge is not an oxidation state: in a salt it's usually smaller, and in an alloy it also counts how the atoms share the space.", "Our own script averages the atoms' charges, and gives any maximum of the density on a bond between two like atoms of a non-metal or metalloid to those atoms.", "The remaining notes are on the crystal's structure and ground state.", "The gap in r²SCAN is typically 20 to 30% too narrow, by our tests."], "values": {"mean_charges_e": {"Ba": 1.5, "Ca": 1.58, "B": 2.07, "N": -2.17}, "mean_basin_volumes_Å3": {"Ba": 25.3, "Ca": 12.8, "B": 4.0, "N": 21.4}}, "structure": {"cell": {"a": 7.914}, "sites": [["Ba", "8g", 0.2613, 0.2613, 0.2613], ["Ca", "1a", 0, 0, 0], ["B", "3c", 0, 0.5, 0.5], ["B", "3d", 0.5, 0, 0], ["N", "6e", 0.3286, 0, 0], ["N", "6f", 0.1691, 0.5, 0.5]], "relaxed_in": "r²SCAN", "starting_structure": "a guess, made by putting other elements into another crystal's structure, and relaxing or resizing it with learned potentials"}, "ground_state": {"method": "r²SCAN", "program": "our DFT code", "energy_above_hull_meV_per_atom": 3, "magnetic_order": "none"}, "run_times": {"this_property": ["Our DFT code, r²SCAN single point with Bader charges (27 atoms, 5×5×5 k-mesh): 28 s on 4 vCPUs (AMD EPYC)."]}}